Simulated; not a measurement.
{"formula": "Fr3AuS2", "space_group": "R-3c", "property": "relaxed structure and formation energy", "method": {"name": "r²SCAN+rVV10", "program": "dft", "known_error": "On compounds with a large volume per atom in our tests, it missed measured formation enthalpies by 0.06 eV per atom and volumes by 1.7% on average."}, "notes": ["A learned potential took the relaxation's first steps, and DFT finished it. No distortion of lower symmetry was looked for, except any that an order of spins or orbitals brings, so the crystal may be unstable against one.", "The values with spin–orbit coupling rest on a further run, with no atom moved. All the others leave it out.", "The hull is built from a list of measured and predicted phases of these elements, in the same method. Most of those were relaxed by a learned potential and then loosely by DFT, which in a few left the potential's cell as it was.", "The formation energy is relative to bcc Fr (a calculated form, as the solid has never been made), fcc Au and orthorhombic S₈.", "Our list of phases has no other structure of this formula, so none was compared.", "Nearly all the compounds of Fr from which the hull is built are copies of like elements' compounds, so a missing competing phase is likelier than usual.", "Francium has no stable isotope, so this crystal is radioactive.", "The gap in r²SCAN+rVV10 is typically 20 to 30% too narrow, by our tests."], "values": {"formation_energy_eV_per_atom": -1.063, "energy_above_hull_meV_per_atom": 0, "band_gap_eV": 2.03, "gap_is_direct": true, "least_direct_gap_eV": 2.03, "density_g_per_cm3": 6.25, "volume_Å3_per_atom": 41.17, "magnetic_order": "none", "formation_energy_with_spin_orbit_eV_per_atom": -1.066, "band_gap_with_spin_orbit_eV": 1.98, "least_direct_gap_with_spin_orbit_eV": 1.98, "dimensions_of_bonding": 3, "is_polar": false, "nearest_neighbours_Å": {"Au–S": 2.32, "Fr–S": 3.54}, "neighbours": {"Fr": "4 S (2 at 3.54 and 2 at 3.58 Å) [FrS₄, with angles of 82, 108 and 126°]", "Au": "2 S at 2.32 Å (180° apart)", "S": "1 Au at 2.32 Å and 6 Fr (3 at 3.54 and 3 at 3.58 Å)"}, "shortest_distances_of_other_pairs_Å": {"Fr–Au": 3.8}, "lowest_mixture_of_other_formulas": [{"formula": "Fr2S", "space_group": "Pnma", "share_of_atoms": 0.5, "formation_energy_eV_per_atom": -1.187, "structure_is_by_analogy": true}, {"formula": "FrAuS", "space_group": "Cmcm", "share_of_atoms": 0.5, "formation_energy_eV_per_atom": -0.842, "structure_is_by_analogy": true}], "energy_above_that_mixture_meV_per_atom": -49}, "structure": {"cell": {"a": 9.568, "c": 18.695}, "sites": [["Fr", "18e", 0.2817, 0, 0.25], ["Au", "6b", 0, 0, 0], ["S", "12c", 0, 0, 0.1239]], "relaxed_in": "r²SCAN+rVV10", "before_relaxation": {"source": "a guess, made by putting other elements into another crystal's structure, with its cell estimated from like compounds, by learned potentials and a fit to DFT's volumes", "space_group": "R-3c", "cell": {"a": 9.675, "c": 18.819}, "sites": [["Fr", "18e", 0.284, 0, 0.25], ["Au", "6b", 0, 0, 0], ["S", "12c", 0, 0, 0.1255]]}}, "notes_on_the_results": {"notes": ["The relaxed crystal is itself among the listed phases, one built by analogy with a form of Na₃AuS₂.", "No moments survive from a start with parallel spins.", "The band gap is direct, at Γ."]}, "run_times": {"relaxation_and_ground_state": ["The learned potential PET-MAD, first guess at the structure, which DFT may not use (12 atoms): 9 s on 4 vCPUs (AMD EPYC).", "r²SCAN+rVV10 single point, 2 runs (12 atoms, 3×3×3 k-mesh): 49 s and 88 s (spin-polarised) on 4 vCPUs (Intel Xeon).", "r²SCAN+rVV10 relaxation (12 atoms, 3×3×3 k-mesh, 7 steps): 3.9 min on 4 vCPUs (Intel Xeon).", "r²SCAN+rVV10 relaxation (12 atoms, 80 k-points, 2 steps): 61 s on 16 vCPUs (Intel Xeon).", "r²SCAN+rVV10 single point with band energies (12 atoms, 3×3×3 k-mesh, bands at 35 k-points): 50 s on 16 vCPUs (Intel Xeon).", "r²SCAN+rVV10 single point with band energies (12 atoms, 3×3×3 k-mesh, bands at 3 k-points): 49 s on 4 vCPUs (Intel Xeon).", "r²SCAN+rVV10+SOC single point with band energies (12 atoms, 3×3×3 k-mesh, bands at 7 k-points): 87 s on 16 vCPUs (Intel Xeon).", "Together these used 81 vCPU-minutes."]}}